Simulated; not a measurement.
{"series": "Grain boundaries in RuAl (CsCl type): the misorientation of the (111) twin, on other planes through [1-10]", "what_changes": "the plane's inclination to (111)", "about": "These values are gathered from the members' own records, and the series may have further members that aren't given here. A pair of members is compared in the methods that have both. The methods disagree on it if two put it in opposite orders, each by more than any stated margin, and it's otherwise too close to tell if one is within that margin. Signs are counted likewise. A percentage is null where the mean size is within the margin. Agreement between methods doesn't show that they're right.", "quantities": [{"quantity": "the boundary's energy, in J/m²", "methods_and_checks": [{"for": ["0°, Σ3 (111)[1-10] symmetric tilt boundary", "35.3°, Σ3 (110)/(114)[1-10] asymmetric tilt boundary"], "about": "DFT at 0 K in the DFT code, on the lowest form that a search with potentials found, but for any that was set aside. r²SCAN relaxed it, and PBEsol and RPBE are single points, scaled to their own bulk volumes. The boundary has the crystal's own composition. The parted faces keep the boundary's repeat, or a small multiple of it, with no larger reconstruction, and may keep part of the boundary. A larger repeat or a further search may find a weaker cut. Our energies of conducting compounds' boundaries have no lab check, as we found no usable measurement."}, {"for": ["19.5°, Σ3 (552)/(112)[1-10] asymmetric tilt boundary", "25.2°, Σ3 (441)/(225)[1-10] asymmetric tilt boundary", "43.3°, Σ3 (55-1)/(117)[1-10] asymmetric tilt boundary", "54.7°, Σ3 (22-1)/(001)[1-10] asymmetric tilt boundary", "70.5°, Σ3 (11-1)/(-1-15)[1-10] asymmetric tilt boundary", "76.7°, Σ3 (44-5)/(-2-27)[1-10] asymmetric tilt boundary", "90.0°, Σ3 (112)[1-10] symmetric tilt boundary"], "about": "DFT at 0 K in the DFT code, on the lowest form that a search with potentials found, but for any that was set aside. r²SCAN relaxed it, and PBEsol and RPBE are single points, scaled to their own bulk volumes. The boundary has the crystal's own composition. The parted faces keep the boundary's repeat, with no larger reconstruction, and may keep part of the boundary. A larger repeat or a further search may find a weaker cut. Our energies of conducting compounds' boundaries have no lab check, as we found no usable measurement."}], "members": [{"member": "0°, Σ3 (111)[1-10] symmetric tilt boundary", "r²SCAN": 1.557, "PBEsol": 1.539, "RPBE": 1.362}, {"member": "19.5°, Σ3 (552)/(112)[1-10] asymmetric tilt boundary", "r²SCAN": 1.587, "PBEsol": 1.613, "RPBE": 1.435}, {"member": "25.2°, Σ3 (441)/(225)[1-10] asymmetric tilt boundary", "r²SCAN": 1.569, "PBEsol": 1.57, "RPBE": 1.396}, {"member": "35.3°, Σ3 (110)/(114)[1-10] asymmetric tilt boundary", "r²SCAN": 1.485, "PBEsol": 1.493, "RPBE": 1.332}, {"member": "43.3°, Σ3 (55-1)/(117)[1-10] asymmetric tilt boundary", "r²SCAN": 1.428, "PBEsol": 1.419, "RPBE": 1.273}, {"member": "54.7°, Σ3 (22-1)/(001)[1-10] asymmetric tilt boundary", "r²SCAN": 1.312, "PBEsol": 1.281, "RPBE": 1.156}, {"member": "70.5°, Σ3 (11-1)/(-1-15)[1-10] asymmetric tilt boundary", "r²SCAN": 1.034, "PBEsol": 1.014, "RPBE": 0.916}, {"member": "76.7°, Σ3 (44-5)/(-2-27)[1-10] asymmetric tilt boundary", "r²SCAN": 0.919, "PBEsol": 0.895, "RPBE": 0.831}, {"member": "90.0°, Σ3 (112)[1-10] symmetric tilt boundary", "r²SCAN": 0.633, "PBEsol": 0.61, "RPBE": 0.557}], "agreement": {"margin": 0.02, "all methods": {"on_each_member's_sign": {"agree": 9, "disagree": 0}, "on_each_pair's_order": {"agree": 34, "disagree": 0, "too_close_to_tell": 2}}, "PBEsol against r²SCAN": {"on_each_member's_sign": {"agree": 9, "disagree": 0}, "on_each_pair's_order": {"agree": 34, "disagree": 0, "too_close_to_tell": 2}, "mean_difference": -0.01, "mean_absolute_difference_as_percent_of_the_mean_size": 1.4, "mean_absolute_difference_in_changes_between_members_as_percent_of_their_mean_size": 5.5}, "RPBE against r²SCAN": {"on_each_member's_sign": {"agree": 9, "disagree": 0}, "on_each_pair's_order": {"agree": 34, "disagree": 0, "too_close_to_tell": 2}, "mean_difference": -0.141, "mean_absolute_difference_as_percent_of_the_mean_size": 11.0, "mean_absolute_difference_in_changes_between_members_as_percent_of_their_mean_size": 11.6}}}, {"quantity": "the work of separation, in J/m²", "methods_and_checks": [{"for": ["0°, Σ3 (111)[1-10] symmetric tilt boundary", "35.3°, Σ3 (110)/(114)[1-10] asymmetric tilt boundary"], "about": "DFT at 0 K in the DFT code, on the lowest form that a search with potentials found, but for any that was set aside. r²SCAN relaxed it, and PBEsol and RPBE are single points, scaled to their own bulk volumes. The boundary has the crystal's own composition. The parted faces keep the boundary's repeat, or a small multiple of it, with no larger reconstruction, and may keep part of the boundary. A larger repeat or a further search may find a weaker cut. Our energies of conducting compounds' boundaries have no lab check, as we found no usable measurement."}, {"for": ["19.5°, Σ3 (552)/(112)[1-10] asymmetric tilt boundary", "25.2°, Σ3 (441)/(225)[1-10] asymmetric tilt boundary", "43.3°, Σ3 (55-1)/(117)[1-10] asymmetric tilt boundary", "54.7°, Σ3 (22-1)/(001)[1-10] asymmetric tilt boundary", "70.5°, Σ3 (11-1)/(-1-15)[1-10] asymmetric tilt boundary", "76.7°, Σ3 (44-5)/(-2-27)[1-10] asymmetric tilt boundary", "90.0°, Σ3 (112)[1-10] symmetric tilt boundary"], "about": "DFT at 0 K in the DFT code, on the lowest form that a search with potentials found, but for any that was set aside. r²SCAN relaxed it, and PBEsol and RPBE are single points, scaled to their own bulk volumes. The boundary has the crystal's own composition. The parted faces keep the boundary's repeat, with no larger reconstruction, and may keep part of the boundary. A larger repeat or a further search may find a weaker cut. Our energies of conducting compounds' boundaries have no lab check, as we found no usable measurement."}], "members": [{"member": "0°, Σ3 (111)[1-10] symmetric tilt boundary", "r²SCAN": 4.27, "PBEsol": 4.5, "RPBE": 3.63}, {"member": "19.5°, Σ3 (552)/(112)[1-10] asymmetric tilt boundary", "r²SCAN": 3.96, "PBEsol": 4.16, "RPBE": 3.34}, {"member": "25.2°, Σ3 (441)/(225)[1-10] asymmetric tilt boundary", "r²SCAN": 3.93, "PBEsol": 4.22, "RPBE": 3.35}, {"member": "35.3°, Σ3 (110)/(114)[1-10] asymmetric tilt boundary", "r²SCAN": 3.55, "PBEsol": 3.79, "RPBE": 3.02}, {"member": "43.3°, Σ3 (55-1)/(117)[1-10] asymmetric tilt boundary", "r²SCAN": 3.63, "PBEsol": 3.9, "RPBE": 3.1}, {"member": "54.7°, Σ3 (22-1)/(001)[1-10] asymmetric tilt boundary", "r²SCAN": 3.54, "PBEsol": 3.83, "RPBE": 3.08}, {"member": "70.5°, Σ3 (11-1)/(-1-15)[1-10] asymmetric tilt boundary", "r²SCAN": 4.33, "PBEsol": 4.64, "RPBE": 3.76}, {"member": "76.7°, Σ3 (44-5)/(-2-27)[1-10] asymmetric tilt boundary", "r²SCAN": 4.58, "PBEsol": 4.85, "RPBE": 3.91}, {"member": "90.0°, Σ3 (112)[1-10] symmetric tilt boundary", "r²SCAN": 4.86, "PBEsol": 5.12, "RPBE": 4.15}], "agreement": {"margin": 0.04, "all methods": {"on_each_member's_sign": {"agree": 9, "disagree": 0}, "on_each_pair's_order": {"agree": 33, "disagree": 0, "too_close_to_tell": 3}}, "PBEsol against r²SCAN": {"on_each_member's_sign": {"agree": 9, "disagree": 0}, "on_each_pair's_order": {"agree": 34, "disagree": 0, "too_close_to_tell": 2}, "mean_difference": 0.262, "mean_absolute_difference_as_percent_of_the_mean_size": 6.4, "mean_absolute_difference_in_changes_between_members_as_percent_of_their_mean_size": 7.2}, "RPBE against r²SCAN": {"on_each_member's_sign": {"agree": 9, "disagree": 0}, "on_each_pair's_order": {"agree": 33, "disagree": 0, "too_close_to_tell": 3}, "mean_difference": -0.59, "mean_absolute_difference_as_percent_of_the_mean_size": 14.5, "mean_absolute_difference_in_changes_between_members_as_percent_of_their_mean_size": 16.7}}}, {"quantity": "the excess volume, in Å³/Å²", "methods_and_checks": [{"for": ["0°, Σ3 (111)[1-10] symmetric tilt boundary", "35.3°, Σ3 (110)/(114)[1-10] asymmetric tilt boundary"], "about": "DFT at 0 K in the DFT code, on the lowest form that a search with potentials found, but for any that was set aside. r²SCAN relaxed it, and PBEsol and RPBE are single points, scaled to their own bulk volumes. The boundary has the crystal's own composition. The parted faces keep the boundary's repeat, or a small multiple of it, with no larger reconstruction, and may keep part of the boundary. A larger repeat or a further search may find a weaker cut. Our energies of conducting compounds' boundaries have no lab check, as we found no usable measurement."}, {"for": ["19.5°, Σ3 (552)/(112)[1-10] asymmetric tilt boundary", "25.2°, Σ3 (441)/(225)[1-10] asymmetric tilt boundary", "43.3°, Σ3 (55-1)/(117)[1-10] asymmetric tilt boundary", "54.7°, Σ3 (22-1)/(001)[1-10] asymmetric tilt boundary", "70.5°, Σ3 (11-1)/(-1-15)[1-10] asymmetric tilt boundary", "76.7°, Σ3 (44-5)/(-2-27)[1-10] asymmetric tilt boundary", "90.0°, Σ3 (112)[1-10] symmetric tilt boundary"], "about": "DFT at 0 K in the DFT code, on the lowest form that a search with potentials found, but for any that was set aside. r²SCAN relaxed it, and PBEsol and RPBE are single points, scaled to their own bulk volumes. The boundary has the crystal's own composition. The parted faces keep the boundary's repeat, with no larger reconstruction, and may keep part of the boundary. A larger repeat or a further search may find a weaker cut. Our energies of conducting compounds' boundaries have no lab check, as we found no usable measurement."}], "members": [{"member": "0°, Σ3 (111)[1-10] symmetric tilt boundary", "r²SCAN": 0.43}, {"member": "19.5°, Σ3 (552)/(112)[1-10] asymmetric tilt boundary", "r²SCAN": 0.3}, {"member": "25.2°, Σ3 (441)/(225)[1-10] asymmetric tilt boundary", "r²SCAN": 0.38}, {"member": "35.3°, Σ3 (110)/(114)[1-10] asymmetric tilt boundary", "r²SCAN": 0.33}, {"member": "43.3°, Σ3 (55-1)/(117)[1-10] asymmetric tilt boundary", "r²SCAN": 0.33}, {"member": "54.7°, Σ3 (22-1)/(001)[1-10] asymmetric tilt boundary", "r²SCAN": 0.32}, {"member": "70.5°, Σ3 (11-1)/(-1-15)[1-10] asymmetric tilt boundary", "r²SCAN": 0.23}, {"member": "76.7°, Σ3 (44-5)/(-2-27)[1-10] asymmetric tilt boundary", "r²SCAN": 0.19}, {"member": "90.0°, Σ3 (112)[1-10] symmetric tilt boundary", "r²SCAN": 0.14}]}]}